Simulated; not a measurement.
{"title": "Ordered monolayers of R–PO(OH)₂ (R = 11-aminoundecyl) on bare wurtzite ZnO(10-10)", "method": "Plane-wave PAW DFT in VASP 6.6.1, at 0 K with no vibrations. rev-vdW-DF2 relaxed the structures, and r²SCAN+rVV10, optB88-vdW and BEEF-vdW are single points on those. The three vdW-DFs use VASP's recommended PAW datasets at 500 eV, and r²SCAN+rVV10 harder ones at 600 eV. The single points have real-space projectors, a dipole correction and on a metal a finer mesh of k-points than the relaxations. Smearing is Gaussian, of 0.15 eV on a metal and otherwise 0.03, and energies are extrapolated to none. At each density, rigid molecules with extended chains were packed from random starts, the learned potential PET-MAD-S with D3 relaxed and varied the best of those, and DFT relaxed the lowest few. The free molecule is the lowest of up to four conformers, with its chain extended. A second search on the potential began from the lowest arrangements of the heads and their protons that it had found with ethyl tails.", "known_errors": "This kind of calculation missed our marks against measured monolayers, each of which was compared at its measured density, or else at the one with the lowest energy per molecule. For 33 layers the change of work function was off by 0.5 to 0.6 eV (69 to 87%, by the functional), mostly too negative, which is about as poor as guessing one value. Only 8 of those were measured from a clean face, and there rev-vdW-DF2 was off by 0.4 eV (56%). The tilts of 22 were off by 23° (109%), mostly too large. The thicknesses of 13 were off by 18%, and the densities of 18 by 19%, both mostly too small. The energies are unchecked. A second, harder search of 55 random layers found a packing over 0.1 eV lower for 3 of them, by up to 0.3 eV (16%). It moved their changes of work function, which depend strongly on the packing, by about 0.14 eV (12%) on average, and by up to 1.6 eV. Finer k-points moved 16 layers' energies by at most 0.02 eV (0.3% on average). The layer is a perfect crystal with at most three molecules in its cell, on a flat face. So small a cell can space the heads unevenly, which overstates a layer's crowding. A real layer has disordered chains, domains and pinholes, and may rebuild the face, as thiolates do on Cu, Ag and Au by binding adatoms. The search started from the stated form of the head, with acidic protons free to move, so another form may be lower. No barrier to forming the layer, or to its falling apart, was calculated. The energies leave out the entropy that a gas loses on binding, and any solvent, so they don't by themselves say which density forms. ", "face": {"name": "bare wurtzite ZnO(10-10)", "made": "The slab was cut from the bulk crystal, with 4 bilayers, of which the lowest 2 are held. Its back is bare and relaxed. It keeps the lattice constants of r²SCAN+rVV10, and was relaxed again in each layer's own cell."}, "molecule": {"formula": "C₁₁H₂₆NO₃P", "smiles": "OP(=O)(O)CCCCCCCCCCCN", "R": "11-aminoundecyl"}, "equation": "R–PO(OH)₂ → RPO₃H* + H*", "notation": "* marks what is on the face, and a negative energy is downhill from the clean face and the gas. The H* is on one of the face's anions. A tilt is from the face's normal, and the thickness runs from the clean face's highest atom to each molecule's highest, both other than H, and is averaged over the cell's molecules. The change of work function is that of the vacuum level over the face, against that under the slab. It leaves out band bending.", "layers": [{"molecules_per_nm²": 3.98, "area_per_molecule_Å²": 25.1, "molecules_in_the_cell": 2, "k_points": "2×3", "energy_of_the_equation_per_molecule_eV": {"rev-vdW-DF2": -3.81, "r²SCAN+rVV10": -4.06, "optB88-vdW": -4.35, "BEEF-vdW": -3.27}, "energy_per_area_in_rev-vdW-DF2_eV_per_nm²": -15.2, "change_of_work_function_eV": {"rev-vdW-DF2": -0.87, "r²SCAN+rVV10": -0.77, "optB88-vdW": -0.86, "BEEF-vdW": -0.71}, "tilt_of_each_tail_degrees": [40, 49], "thickness_Å": 13.7, "gauche_bonds_within_the_cell's_tails": 0, "each_molecule's_bonds_to_the_face_Å": ["O–Zn 1.91, O–Zn 1.98", "O–Zn 1.93"], "packings_relaxed_with_the_potential": 476, "DFT's_other_packings_above_it_eV_per_molecule": [0.02, 0.05, 0.06], "doubts": ["Some of these results are doubtful; see the notes after them."], "notes_on_the_results": {"doubts": ["A proton has passed between the cell's heads, which hold 0 and 2 acidic H, so the equation gives only their average form."]}}, {"molecules_per_nm²": 2.98, "area_per_molecule_Å²": 33.5, "molecules_in_the_cell": 1, "k_points": "3×3", "energy_of_the_equation_per_molecule_eV": {"rev-vdW-DF2": -4.08, "r²SCAN+rVV10": -4.34, "optB88-vdW": -4.57, "BEEF-vdW": -3.71}, "energy_per_area_in_rev-vdW-DF2_eV_per_nm²": -12.2, "change_of_work_function_eV": {"rev-vdW-DF2": -1.38, "r²SCAN+rVV10": -1.31, "optB88-vdW": -1.37, "BEEF-vdW": -1.24}, "tilt_of_each_tail_degrees": [55], "thickness_Å": 11.6, "gauche_bonds_within_the_cell's_tails": 0, "each_molecule's_bonds_to_the_face_Å": ["O–Zn 1.95, O–Zn 1.98"], "packings_relaxed_with_the_potential": 240, "DFT's_other_packings_above_it_eV_per_molecule": [0.13, 0.13]}, {"molecules_per_nm²": 2.39, "area_per_molecule_Å²": 41.9, "molecules_in_the_cell": 2, "k_points": "2×2", "energy_of_the_equation_per_molecule_eV": {"rev-vdW-DF2": -4.06, "r²SCAN+rVV10": -4.35, "optB88-vdW": -4.54, "BEEF-vdW": -3.73}, "energy_per_area_in_rev-vdW-DF2_eV_per_nm²": -9.7, "change_of_work_function_eV": {"rev-vdW-DF2": -0.1, "r²SCAN+rVV10": -0.01, "optB88-vdW": -0.09, "BEEF-vdW": 0.02}, "tilt_of_each_tail_degrees": [64, 63], "thickness_Å": 10.1, "gauche_bonds_within_the_cell's_tails": 0, "each_molecule's_bonds_to_the_face_Å": ["O–Zn 1.92, O–Zn 1.96", "O–Zn 1.91, O–Zn 1.95"], "packings_relaxed_with_the_potential": 479, "DFT's_other_packings_above_it_eV_per_molecule": [0.07, 0.07], "notes_on_the_results": {"doubts": ["Protons moved as it relaxed. In each cell the molecules have given 3 to the face, where by the equation they give 2. The values are of the relaxed structure."]}}], "between_the_densities": {"molecules_per_nm²_with_the_lowest_energy_per_molecule": {"rev-vdW-DF2": 2.98, "r²SCAN+rVV10": 2.39, "optB88-vdW": 2.98, "BEEF-vdW": 2.39}, "one_density_is_within_0.05_eV_of_the_lowest_in_every_method": true, "energy_of_each_added_molecule_eV": {"from 2.39 to 2.98 per nm²": {"rev-vdW-DF2": -4.2, "r²SCAN+rVV10": -4.3, "optB88-vdW": -4.7, "BEEF-vdW": -3.6}, "from 2.98 to 3.98 per nm²": {"rev-vdW-DF2": -3.0, "r²SCAN+rVV10": -3.2, "optB88-vdW": -3.7, "BEEF-vdW": -2.0}}, "note": "An added molecule's energy is a small difference between two layers, which magnifies their errors several times."}, "structure_of_one_layer": {"molecules_per_nm²": 3.98, "cell_Å": [[-6.451, 5.196, 0.0], [-3.226, -5.196, 0.0], [0.0, 0.0, 48.0]], "atoms_Å": ["Zn -8.07 0.16 1.34 held", "O -4.84 1.97 1.00 held", "Zn -3.23 2.58 1.82 held", "O -6.46 -0.66 1.96 held", "Zn -6.45 5.18 3.88 held", "O -6.45 1.94 3.77 held", "Zn -4.84 2.56 4.68 held", "O -8.06 -0.67 4.76 held", "Zn -8.06 -0.01 6.64", "O -4.84 1.93 6.57", "Zn -6.45 2.58 7.53", "O -6.45 4.57 7.59", "Zn -6.38 0.02 9.37", "O -6.40 1.97 9.39", "Zn -4.81 2.57 10.49", "O -8.01 -0.61 10.31", "Zn -4.84 0.16 1.34 held", "O -4.84 -3.22 1.00 held", "Zn -3.23 -2.62 1.82 held", "O -3.23 -0.66 1.96 held", "Zn -6.45 -0.02 3.88 held", "O -3.22 1.94 3.77 held", "Zn -4.84 -2.64 4.68 held", "O -4.84 -0.67 4.76 held", "Zn -4.81 -0.05 6.65", "O -4.84 -3.25 6.61", "Zn -3.24 2.52 7.58", "O -6.44 -0.69 7.56", "Zn -3.18 -0.06 9.58", "O -3.26 1.93 9.48", "Zn -4.86 -2.72 10.54", "O -4.87 -0.70 10.49", "Zn -1.62 0.16 1.34 held", "O -8.07 1.97 1.00 held", "Zn -6.45 2.58 1.82 held", "O -6.46 4.54 1.96 held", "Zn -3.23 -0.02 3.88 held", "O -3.22 -3.26 3.77 held", "Zn -8.06 2.56 4.68 held", "O -1.61 -0.67 4.76 held", "Zn -1.64 -0.04 6.66", "O -8.09 1.97 6.60", "Zn -3.24 -2.66 7.63", "O -3.23 -0.66 7.67", "Zn -6.52 5.13 9.48", "O -3.26 -3.27 9.55", "Zn -1.56 -2.73 10.50", "O -1.60 -0.77 10.46", "O -5.57 0.21 12.83", "P -6.39 1.53 12.86", "O -7.75 1.33 12.11", "O -5.59 2.69 12.22", "C -6.74 2.02 14.57", "C -5.72 3.01 15.14", "C -6.05 3.40 16.58", "C -5.14 4.51 17.11", "C -5.42 4.89 18.57", "C -4.59 6.08 19.05", "C -4.76 6.38 20.54", "C -4.00 7.63 20.98", "C -4.09 7.90 22.48", "C -3.45 9.24 22.87", "C -3.56 9.56 24.35", "N -3.33 11.00 24.59", "H -4.29 0.43 13.58", "H -7.73 2.48 14.57", "H -6.80 1.10 15.18", "H -5.71 3.91 14.50", "H -4.70 2.59 15.09", "H -5.97 2.51 17.24", "H -7.10 3.73 16.65", "H -4.08 4.21 17.01", "H -5.27 5.41 16.48", "H -5.22 4.01 19.22", "H -6.50 5.11 18.69", "H -4.86 6.97 18.46", "H -3.52 5.89 18.83", "H -5.83 6.51 20.77", "H -4.42 5.51 21.12", "H -4.39 8.51 20.42", "H -2.93 7.54 20.69", "H -5.15 7.90 22.78", "H -3.59 7.08 23.03", "H -3.94 10.05 22.30", "H -2.39 9.24 22.57", "H -2.87 8.90 24.92", "H -4.58 9.33 24.71", "H -2.45 11.28 24.15", "H -3.24 11.20 25.59", "O -3.43 0.64 14.15", "P -2.09 0.95 13.40", "O -2.31 1.97 12.28", "O -1.45 -0.37 12.88", "C -1.01 1.60 14.67", "C -1.57 2.79 15.46", "C -0.50 3.39 16.37", "C -0.98 4.58 17.21", "C 0.16 5.19 18.03", "C -0.24 6.39 18.89", "C 0.93 6.93 19.71", "C 0.58 8.14 20.59", "C 1.77 8.62 21.42", "C 1.49 9.89 22.22", "C 2.73 10.35 22.99", "N 2.52 11.64 23.67", "H -1.50 -0.52 11.79", "H -0.74 0.76 15.34", "H -0.08 1.88 14.14", "H -2.44 2.44 16.07", "H -1.96 3.55 14.77", "H 0.34 3.73 15.74", "H -0.10 2.61 17.04", "H -1.41 5.35 16.55", "H -1.79 4.25 17.90", "H 0.97 5.49 17.34", "H 0.60 4.41 18.68", "H -1.07 6.10 19.56", "H -0.64 7.19 18.24", "H 1.33 6.12 20.35", "H 1.76 7.21 19.03", "H -0.26 7.88 21.27", "H 0.22 8.96 19.94", "H 2.09 7.82 22.10", "H 2.63 8.81 20.74", "H 0.65 9.71 22.93", "H 1.17 10.71 21.55", "H 3.56 10.49 22.28", "H 3.04 9.54 23.68", "H 3.41 11.94 24.10", "H 1.84 11.54 24.43", "H -7.98 -0.15 11.21", "H -5.08 -0.35 11.44"]}, "run_times": ["rev-vdW-DF2 relaxation of a molecule in VASP, with the learned potential PET-MAD-S choosing the steps, 4 runs (42 atoms): 250 to 518 s each on 32 vCPUs (AMD EPYC, Intel Xeon).", "single points of a molecule in VASP, in rev-vdW-DF2, optB88-vdW, BEEF-vdW (42 atoms): 497 s on 32 vCPUs (AMD EPYC).", "single points of a molecule in VASP, in r²SCAN+rVV10 (42 atoms): 528 s on 32 vCPUs (Intel Xeon).", "search over packings with the learned potential PET-MAD-S and D3, 20 runs (74 to 164 atoms): 765 to 1,921 s each on 32 vCPUs (AMD EPYC, Intel Xeon).", "rev-vdW-DF2 relaxation in VASP, with the learned potential PET-MAD-S choosing the steps, 13 runs (74 to 164 atoms): 437 to 2,743 s each on 32 vCPUs (AMD EPYC, Intel Xeon).", "rev-vdW-DF2 relaxation in VASP, with the learned potential PET-MAD-S choosing the steps, 6 runs (32 to 48 atoms): 388 to 1,029 s each on 16 vCPUs (AMD EPYC).", "single points in VASP, in rev-vdW-DF2, optB88-vdW, BEEF-vdW, 4 runs (74 to 164 atoms): 885 to 3,081 s each on 32 vCPUs (AMD EPYC, Intel Xeon).", "single points in VASP, in r²SCAN+rVV10, 6 runs (32 to 164 atoms): 813 to 3,826 s each on 32 vCPUs (AMD EPYC, Intel Xeon).", "single points in VASP, in rev-vdW-DF2, with spin, 3 runs (74 to 164 atoms): 667 to 5,441 s each on 32 vCPUs (AMD EPYC).", "single points in VASP, in rev-vdW-DF2, optB88-vdW, BEEF-vdW, 2 runs (32 to 48 atoms): 1,500 to 1,609 s each on 16 vCPUs (AMD EPYC).", "search over packings with the learned potential PET-MAD-S and D3, 10 runs (45 to 74 atoms): 221 to 528 s each on 16 vCPUs (AMD EPYC, Intel Xeon)."]}